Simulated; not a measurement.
{"formula": "Ra2BiCmO6", "space_group": "C2/m", "property": "effective masses", "method": {"name": "r²SCAN without spin–orbit coupling or phonons, as the bare bands' conductivity masses, averaged over each edge's carriers at 300 K", "program": "The DFT code and BoltzTraP2 26.3.1", "known_error": "We have no test on magnets or on f bands, whose masses depend strongly on the functional."}, "notes": ["A carrier's mass is the harmonic mean over directions.", "The distance to the next band is the least at one k-point, among the states within 0.1 eV of the edge.", "The masses are averaged over magnetic domains.", "The moments are held in their order, which a real crystal may have lost at 300 K. Another order, even of nearly the same energy, can halve or double a heavy mass.", "In reality an actinide's 5f bands are much changed by spin–orbit coupling and by correlation, which are left out, so the figures for any edge that is made of them are only a rough guide.", "The remaining notes are on the crystal's structure and ground state.", "Nearly all the compounds of Cm and Ra from which the hull is built are copies of like elements' compounds, so a missing competing phase is likelier than usual.", "The ground state's two gaps alone don't show whether spin–orbit coupling has inverted the bands.", "With spin–orbit coupling a gap in r²SCAN is usually too narrow, unless the bands are inverted, so it needn't be nearer the real one than the gap without.", "r²SCAN can choose the wrong magnetic order, or give one to a crystal that really has none."], "caution": "Some of these results are doubtful; see the notes after them.", "structure": {"cell": {"a": 10.778, "b": 6.22, "c": 6.238, "beta": 125.32}, "sites": [["Ra", "4i", 0.2503, 0, 0.7511], ["Bi", "2a", 0, 0, 0], ["Cm", "2d", 0, 0.5, 0.5], ["O", "4i", 0.2401, 0, 0.273], ["O", "8j", 0.0169, 0.2408, 0.777]], "relaxed_in": "r²SCAN", "starting_structure": "a guess, made by putting other elements into another crystal's structure, with its cell estimated from like compounds, by learned potentials and a fit to DFT's volumes"}, "values": {"electron_mass_mₑ": 0.29, "electron_masses_by_direction_mₑ": {"normal to the bc plane": 0.27, "along b": 0.3, "along c": 0.3}, "electron_density_of_states_mass_mₑ": 0.28, "effective_density_of_conduction_states_at_300_K_per_cm3": 3.7e+18, "distance_to_the_next_conduction_band_of_its_spin_eV": 0.22, "hole_mass_mₑ": 1.2, "hole_masses_by_direction_mₑ": {"at 2° from the normal to the bc plane": 0.79, "at 2° from c": 1.6, "along b": 1.6}, "hole_density_of_states_mass_mₑ": 3.3, "effective_density_of_valence_states_at_300_K_per_cm3": 1.5e+20, "distance_to_the_next_valence_band_of_its_spin_eV": 0.24}, "ground_state": {"method": "r²SCAN", "program": "dft", "energy_above_hull_meV_per_atom": 0, "magnetic_order": "antiferromagnetic"}, "notes_on_the_results": {"notes": ["The gap of these bands, 0.90 eV, is well under HSE06's, 1.98, so a light band's mass is probably too light.", "The magnetic cell is twice as large as the crystal's primitive cell. That folds the bands, so the next band can be the same one, brought from another wavevector.", "The remaining notes are on the crystal's structure and ground state.", "At its size, the gap in r²SCAN is typically 20 to 40% too narrow, by our tests, and can be under half the real one."]}, "run_times": {"this_property": ["r²SCAN single point with band energies, 5 runs (20 atoms, 108 k-points, spin-polarised): from 71 s (bands at 76 k-points) to 3.2 min (bands at 299 k-points) on 16 vCPUs (Intel Xeon), summing to 12 min.", "BoltzTraP2, band interpolation and Boltzmann transport (20 atoms, 10 bands, 606 irreducible k-points): 5 s on 4 vCPUs (AMD EPYC).", "Together these used 3.1 vCPU-hours."]}}